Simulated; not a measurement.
{"formula": "BaSr3Bi4O12", "space_group": "P1", "property": "spontaneous polarisation and its reversal", "method": {"name": "r²SCAN, with a search for a non-polar structure from which the Berry phase could be followed, at 0 K", "program": "The DFT code, with our own scripts for that search", "known_error": "In our tests on eight crystals a second program repeated the reference's energy within about 4 meV per atom, but those references all had sound paths to their crystals, and lay less than 200 meV per atom above them."}, "notes": ["The reference was relaxed with its symmetry held, and is given with its own axes, origin and order of sites.", "The search went on to far references, which take a large shear, or a shift of over 1.2 Å for some atom or 0.56 Å as a root mean square.", "Of three far references that were found, DFT was given only the two that a learned potential, PET-OMat, chose after relaxing each itself. No value here is the potential's.", "References were sought only in the crystal's primitive cell. An antipolar order that needs a larger cell wasn't tried, and could lie far lower, even below the crystal.", "The values leave out spin–orbit coupling."], "caution": "Some of these results are doubtful; see the notes after them.", "values": {"spontaneous_polarisation_μC_per_cm2": null, "switching_barrier_upper_bound_meV_per_atom": null, "polar_well_depth_upper_bound_meV_per_atom": null, "ideal_switching_field_upper_bound_MV_per_cm": null, "reference_energy_above_the_crystal_meV_per_atom": 55.1, "reference_structure": {"space_group": "Cmmm", "cell": {"a": 8.518, "b": 8.536, "c": 8.733}, "sites": [["Ba", "2a", 0, 0, 0], ["Sr", "2b", 0.5, 0, 0], ["Sr", "2c", 0.5, 0, 0.5], ["Sr", "2d", 0, 0, 0.5], ["Bi", "8m", 0.25, 0.25, 0.2521], ["O", "4e", 0.25, 0.25, 0], ["O", "4f", 0.25, 0.25, 0.5], ["O", "8n", 0, 0.1851, 0.2616], ["O", "8o", 0.3186, 0, 0.2485]]}}, "structure": {"cell": {"a": 6.004, "b": 6.134, "c": 8.571, "alpha": 89.85, "beta": 89.69, "gamma": 89.89}, "sites": [["Ba", "1a", -0.0007, 0.0023, -0.0005], ["Sr", "1a", 0.0189, 0.0865, 0.4987], ["Sr", "1a", 0.4919, 0.5795, 0.4994], ["Sr", "1a", 0.5197, 0.4894, 0.0008], ["Bi", "1a", 0.004, 0.5364, 0.7451], ["Bi", "1a", 0.0041, 0.5384, 0.2549], ["Bi", "1a", 0.5071, 0.0342, 0.7452], ["Bi", "1a", 0.5079, 0.0353, 0.2562], ["O", "1a", 0.1049, 0.5514, 0.9818], ["O", "1a", 0.1949, 0.8154, 0.6885], ["O", "1a", 0.224, 0.841, 0.3061], ["O", "1a", 0.2801, 0.3317, 0.6903], ["O", "1a", 0.3116, 0.3153, 0.31], ["O", "1a", 0.4349, 0.0763, 0.0163], ["O", "1a", 0.6103, 0.9912, 0.4926], ["O", "1a", 0.6903, 0.7443, 0.2023], ["O", "1a", 0.7165, 0.7264, 0.7978], ["O", "1a", 0.7916, 0.235, 0.2175], ["O", "1a", 0.8018, 0.2577, 0.7923], ["O", "1a", 0.9026, 0.5005, 0.5075]], "relaxed_in": "r²SCAN", "starting_structure": "a guess, made by putting other elements into another crystal's structure, and relaxing or resizing it with learned potentials"}, "ground_state": {"method": "r²SCAN", "program": "dft", "energy_above_hull_meV_per_atom": 6, "magnetic_order": "none"}, "notes_on_the_results": {"notes": ["No polarisation or barrier is given. The reference is a non-polar structure halfway to the reversed crystal, but it has no gap, or one under 0.15 eV, in r²SCAN (whose gaps are usually too narrow). Each atom is taken straight to a nearby place of its kind in the reversed copy, so routes on which a group turns far, and most on which layers slide, aren't tried.", "With no path to it, a reference this high says little of how firmly the crystal is polar, and no depth is given for the polar well.", "A far one, in space group P-1, lies 155 meV per atom above the crystal. It gives no polarisation, since on the way to it the gap closes, or falls under 0.15 eV, in r²SCAN (whose gaps are usually too narrow).", "A far one, in space group P-1, lies 176 meV per atom above the crystal. It gives no polarisation, since on the way to it the gap closes, or falls under 0.15 eV, in r²SCAN (whose gaps are usually too narrow).", "The remaining notes are on the crystal's structure and ground state.", "At its size, the gap in r²SCAN is typically 20 to 40% too narrow, by our tests, and can be under half the real one."]}, "run_times": {"this_property": ["r²SCAN relaxation, 7 runs (20 atoms): from 12 s (60 k-points, 2 steps) to 40 s (64 k-points, 17 steps) on 16 vCPUs (AMD EPYC), summing to 2.4 min.", "r²SCAN single point, 3 runs (20 atoms): from 13 s (256 k-points) to 17 s (120 k-points) on 16 vCPUs (AMD EPYC), summing to 43 s.", "The learned potential PET-OMat, screening of polarisation-switching paths (20 atoms, 3 paths): 23 s on 4 vCPUs (AMD EPYC).", "r²SCAN single point with band energies, 6 runs (20 atoms): from 10 s (32 k-points, bands at 15 k-points) to 26 s (32 k-points, bands at 126 k-points) on 16 vCPUs (AMD EPYC), summing to 94 s.", "r²SCAN single point with Berry-phase polarisation, 12 runs (20 atoms, 144 k-points): 19 to 35 s each on 16 vCPUs (AMD EPYC), summing to 5.7 min.", "r²SCAN single point with Berry-phase polarisation, stopped by an error, 4 runs (20 atoms, 144 k-points): 45 to 59 s each on 16 vCPUs (AMD EPYC), summing to 3.5 min.", "Together these used 3.7 vCPU-hours."]}}